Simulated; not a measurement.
{"material": "P4/nmm LaSF(001) on I-42d MgGeAs₂(100)", "family": "junctions of semiconductors and insulators", "design": {"substrate": "MgGeAs2", "film": "LaSF", "fit": 1}, "method": "One abrupt interface between two stoichiometric slabs in vacuum, at 0 K, with the film strained to the substrate. Indices are on the axes of each space group's standard setting. Each crystal was relaxed beforehand in r²SCAN+rVV10 in VASP. The learned potential PET-MAD ranked its faces and endings, and with D3 chose the arrangement, and but for magnetic metals and some other magnets set the film's thinning and inner displacements and each slab's far face, which DFT holds as they are. r²SCAN+rVV10 in our DFT code (PAW, 480 eV, dipole correction) relaxed up to 6 Å on each side of the interface, and the same atoms of each slab alone, for up to three pairs of endings. The values are those of the pair with the highest work of separation less the cost of its two cuts, which is the potential's less what the bare slabs gain in DFT. Band edges are those of the unstrained bulk crystals in HSE06, plus any spin–orbit shift from r²SCAN in VASP, lined up by the atoms' potentials in each slab's middle, and followed to the interface along any field there.", "check_against_measurements": {"summary": "The valence offsets were compared with published measurements on 103 pairs, whatever face was measured, and the conduction offsets on 40, many of them derived from measured gaps. They were 0.91 and 0.93 eV off (root mean square). Half of the valence offsets were within 0.38 eV, but 19 missed by over 1 eV, and the worst by 3.9 eV. Sorted afterwards, those with a face that is said to be made neutral by a partly filled plane, or with a warning of a field, did no better than predicting no change, and those with a gap of over 6 eV were about 1.2 eV off. The work and the dipole are unchecked. About a fifth of the library was added after this comparison: most of its magnets, ordered alloys and semimetals, every crystal of over 24 atoms, and those with Pr, Nd or a noble gas.", "properties": {"valence offset": {"bar": "missed, with a mean error in a change of 0.92 eV, against a bar of 0.35 and 1.76 for predicting no change", "least_change_taken_as_resolved": "0.95 eV"}, "conduction offset": {"bar": "missed, with a mean error in a change of 0.70 eV, against a bar of 0.35 and 1.42 for predicting no change", "least_change_taken_as_resolved": "0.95 eV"}}}, "warnings": ["Nothing tests how far the two crystals would react in time, or whether this interface could be grown. Other faces, endings or oxygen contents can give very different values."], "caution": "Some of these results are doubtful; see the notes after them.", "substrate": {"formula": "MgGeAs2", "space_group": "I-42d", "lattice_lengths_A": [5.944, 5.944, 11.071], "face": "(100)", "cells_in_the_ending": 1, "outer_planes_before_relaxing": "MgGe, As₄ at 1.5 Å, Mg₂Ge₂ at 3.0 Å (the cut goes through a plane of Mg₂Ge₂, and leaves it partly filled, with MgGe)", "on_the_relaxed_bare_face": "each element's outermost atom lies at a depth of 0.0 Å for Ge, 1.2 Å for Mg and 1.4 Å for As", "hse06_gap_eV": 1.51, "r2scan_rvv10_gap_without_spin_orbit_coupling_eV": 1.25, "spin_orbit_coupling_included": true, "bare_ionisation_energy_eV": 4.68, "bare_electron_affinity_eV": 3.17}, "film": {"formula": "LaSF", "space_group": "P4/nmm", "lattice_lengths_A": [4.039, 4.039, 6.932], "face": "(001)", "cells_in_the_ending": 1, "outer_planes_before_relaxing": "S, La at 0.8 Å, F₂ at 2.4 Å", "on_the_relaxed_bare_face": "each element's outermost atom lies at a depth of 0.0 Å for S, 0.9 Å for La and 2.5 Å for F", "note": "The lattice lengths are the unstrained crystal's, and the bare levels the strained film's.", "hse06_gap_eV": 2.35, "r2scan_rvv10_gap_without_spin_orbit_coupling_eV": 1.82, "spin_orbit_coupling_included": true, "bare_ionisation_energy_eV": 7.0, "bare_electron_affinity_eV": 4.64}, "fit": "4 cells of LaSF(001) on 1 of MgGeAs₂(100), with [110] along [010], in 65.8 Å² and 136 atoms; the film is strained by +4.1% and −3.1% in the plane and −0.3% along its normal", "values": {"valence_offset_eV": -2.15, "conduction_offset_eV": -1.31, "work_of_separation_J_per_m2": 0.87, "shortest_distance_across_A": 2.43, "interface_dipole_eV": 0.17, "alignment": "staggered (type II), with the lower conduction edge in LaSF and the higher valence edge in MgGeAs₂"}, "standard_errors": {"valence_offset_eV": 0.2, "conduction_offset_eV": 0.2, "interface_dipole_eV": 0.2}, "definitions": {"valence_offset_eV": "The film's valence edge less the substrate's.", "conduction_offset_eV": "The film's conduction edge less the substrate's.", "work_of_separation_J_per_m2": "The energy to part the interface into two relaxed slabs, with the film still strained.", "shortest_distance_across_A": "The shortest distance between an atom of the substrate and one of the film.", "interface_dipole_eV": "How far joining raises the film's levels against the substrate's, from where a common vacuum level puts them.", "standard_errors": "Rough allowances for tied endings, a field in a slab, charge in r²SCAN's bands or a semimetal's gap on the k-mesh. They aren't statistical, and leave out the method's own error."}, "search": ["the learned potential PET-MAD, with D3's dispersion, relaxed 32 placings of 2 pairs of endings, and has a work of separation of 0.99 J/m² for this one", "MgGeAs₂ ends, before relaxing and in one cell of its face, in MgGe, As₄ at 1.5 Å, Mg₂Ge₂ at 3.0 Å (the cut goes through a plane of Mg₂Ge₂, and leaves it partly filled, with MgGe)", "LaSF ends, before relaxing and in one cell of its face, in S, La at 0.8 Å, F₂ at 2.4 Å"], "other_endings": ["in the same DFT with MgGeAs₂ ending in As₂, Mg₂Ge₂ at 1.5 Å, As₄ at 3.0 Å (the cut goes through a plane of As₄, and leaves it partly filled, with As₂), which ranks 0.17 J/m² behind: valence offset −2.24 eV, conduction offset −1.40 eV, dipole −0.49 eV and work of separation 0.62 J/m², with a bare ionisation energy of 5.25 eV for MgGeAs₂ and S–Mg nearest across (its joined cell's furthest atom, of As, moved 1.28 Å; less sure, for charge in r²SCAN's own bands and a rearranged joined cell)"], "bonding": "shortest distance across 2.43 Å (S–Ge, the film's atom first); contacts within 1.17 times their covalent radii and 0.7 Å of both atoms' shortest: S–Ge 1.5 per nm² at 2.43 Å, S–Mg 3.0 per nm² at 2.61–2.68 Å, La–As 6.1 per nm² at 3.17–3.43 Å", "structure": {"cell_A": [[5.944, 0.0, 0.0], [0.0, 11.071, 0.0], [0.0, 0.0, 57.6]], "symbols": "Mg Ge As As As As Mg Mg Ge Ge As As As As Mg Mg Ge Ge As As As As Mg Mg Ge Ge As As As As Mg Mg Ge Ge As As As As Mg Mg Ge Ge As As As As Mg Mg Ge Ge As As As As Mg Mg Ge Ge As As As As Mg Ge S La F F La S S La F F La S S La F F La S S La F F La S S La F F La S S La F F La S S La F F La S S La F F La S S La F F La S S La F F La S S La F F La S S La F F La S", "substrate_atoms": 64, "positions_from_the_learned_potential_A": [[0.3, 10.85, 8.73], [5.2, 6.56, 6.93], [5.16, 4.82, 8.53], [2.0, 1.57, 8.46], [0.97, 6.61, 8.7], [4.22, 9.34, 8.72], [3.05, 5.48, 10.03], [0.19, 2.73, 10.0], [2.98, 0.03, 10.04], [5.84, 8.23, 10.23], [1.45, 9.69, 11.42], [4.52, 6.86, 11.69], [4.36, 1.4, 11.56], [1.51, 4.16, 11.73], [5.94, 0.0, 13.09], [2.97, 8.3, 13.09], [5.94, 5.54, 13.09], [2.97, 2.77, 13.09], [4.46, 4.15, 14.43], [1.63, 1.38, 14.58], [1.34, 6.92, 14.58], [4.46, 9.69, 14.73], [2.97, 5.54, 16.07], [5.94, 2.77, 16.07], [2.97, 0.0, 16.07], [5.94, 8.3, 16.07], [1.49, 9.69, 17.4], [4.61, 6.92, 17.55], [4.31, 1.38, 17.55], [1.49, 4.15, 17.7], [5.94, 0.0, 19.04], [2.97, 8.3, 19.04], [5.94, 5.54, 19.04], [2.97, 2.77, 19.04], [4.46, 4.15, 20.38], [1.63, 1.38, 20.52], [1.34, 6.92, 20.52], [4.46, 9.69, 20.67], [2.97, 5.54, 22.01], [5.94, 2.77, 22.01], [2.97, 0.0, 22.01], [5.94, 8.3, 22.01], [1.49, 9.69, 23.35], [4.61, 6.92, 23.5], [4.31, 1.38, 23.5], [1.49, 4.15, 23.64], [5.94, 0.0, 24.98], [2.97, 8.3, 24.98], [5.94, 5.54, 24.98], [2.97, 2.77, 24.98], [4.45, 4.14, 26.32], [1.67, 1.38, 26.47], [1.32, 6.97, 26.44], [4.44, 9.66, 26.58], [2.96, 5.57, 27.95], [0.07, 2.8, 27.96], [2.99, 11.02, 27.95], [5.87, 8.27, 27.99], [1.21, 9.94, 29.29], [4.84, 6.63, 29.44], [4.52, 1.18, 29.45], [1.25, 4.44, 29.6], [2.98, 8.24, 30.03], [2.92, 2.85, 30.02], [1.49, 9.68, 50.67], [1.5, 6.91, 49.76], [0.01, 8.29, 48.16], [2.98, 8.29, 48.16], [1.49, 9.67, 46.57], [1.49, 6.91, 45.74], [1.49, 9.67, 43.64], [1.49, 6.91, 42.82], [0.0, 8.29, 41.24], [2.98, 8.29, 41.24], [1.49, 9.67, 39.66], [1.49, 6.91, 38.83], [1.49, 9.67, 36.73], [1.51, 6.91, 35.93], [0.01, 8.29, 34.31], [3.0, 8.3, 34.38], [1.5, 9.7, 32.78], [1.66, 7.03, 31.9], [1.49, 4.14, 50.67], [1.5, 1.37, 49.76], [0.01, 2.75, 48.16], [2.98, 2.75, 48.16], [1.49, 4.14, 46.57], [1.49, 1.37, 45.74], [1.49, 4.14, 43.64], [1.49, 1.37, 42.82], [0.0, 2.76, 41.24], [2.98, 2.76, 41.24], [1.49, 4.14, 39.66], [1.49, 1.37, 38.83], [1.49, 4.14, 36.73], [1.49, 1.38, 35.94], [5.92, 2.76, 34.26], [2.97, 2.75, 34.33], [1.48, 4.17, 32.74], [1.61, 1.44, 31.82], [4.46, 1.38, 50.67], [4.47, 9.68, 49.76], [2.98, 11.06, 48.16], [0.0, 11.06, 48.16], [4.46, 1.37, 46.57], [4.47, 9.67, 45.74], [4.46, 1.37, 43.64], [4.46, 9.67, 42.82], [2.98, 11.06, 41.24], [0.0, 11.06, 41.24], [4.46, 1.37, 39.66], [4.47, 9.67, 38.83], [4.46, 1.37, 36.73], [4.47, 9.66, 35.95], [2.97, 11.06, 34.33], [0.01, 11.06, 34.28], [4.44, 1.31, 32.74], [4.34, 9.6, 31.85], [4.46, 6.91, 50.67], [4.47, 4.14, 49.76], [2.98, 5.52, 48.16], [0.0, 5.52, 48.16], [4.46, 6.9, 46.57], [4.47, 4.14, 45.74], [4.46, 6.91, 43.64], [4.46, 4.14, 42.82], [2.98, 5.52, 41.24], [0.0, 5.52, 41.24], [4.46, 6.91, 39.66], [4.47, 4.14, 38.83], [4.46, 6.91, 36.73], [4.46, 4.13, 35.94], [3.01, 5.5, 34.3], [5.93, 5.51, 34.24], [4.5, 6.91, 32.72], [4.26, 4.0, 31.75]], "relaxed_positions_A": [[0.3, 10.85, 8.73], [5.2, 6.56, 6.93], [5.16, 4.82, 8.53], [2.0, 1.57, 8.46], [0.97, 6.61, 8.7], [4.22, 9.34, 8.72], [3.05, 5.48, 10.03], [0.19, 2.73, 10.0], [2.98, 0.03, 10.04], [5.84, 8.23, 10.23], [1.45, 9.69, 11.42], [4.52, 6.86, 11.69], [4.36, 1.4, 11.56], [1.51, 4.16, 11.73], [5.94, 0.0, 13.09], [2.97, 8.3, 13.09], [5.94, 5.54, 13.09], [2.97, 2.77, 13.09], [4.46, 4.15, 14.43], [1.63, 1.38, 14.58], [1.34, 6.92, 14.58], [4.46, 9.69, 14.73], [2.97, 5.54, 16.07], [5.94, 2.77, 16.07], [2.97, 0.0, 16.07], [5.94, 8.3, 16.07], [1.49, 9.69, 17.4], [4.61, 6.92, 17.55], [4.31, 1.38, 17.55], [1.49, 4.15, 17.7], [5.94, 0.0, 19.04], [2.97, 8.3, 19.04], [5.94, 5.54, 19.04], [2.97, 2.77, 19.04], [4.46, 4.15, 20.38], [1.63, 1.38, 20.52], [1.34, 6.92, 20.52], [4.46, 9.69, 20.67], [2.97, 5.54, 22.01], [5.94, 2.77, 22.01], [2.97, 0.0, 22.01], [5.94, 8.3, 22.01], [1.49, 9.69, 23.35], [4.61, 6.92, 23.5], [4.31, 1.38, 23.5], [1.49, 4.15, 23.64], [5.94, 0.0, 24.98], [2.97, 8.3, 24.98], [5.94, 5.54, 24.98], [2.97, 2.77, 24.98], [4.46, 4.13, 26.32], [1.67, 1.37, 26.47], [1.31, 6.98, 26.46], [4.44, 9.66, 26.61], [3.01, 5.62, 27.9], [0.08, 2.79, 27.94], [2.97, 11.02, 27.96], [5.88, 8.29, 28.02], [1.19, 9.99, 29.34], [4.83, 6.65, 29.46], [4.5, 1.2, 29.47], [1.28, 4.45, 29.57], [2.93, 8.23, 29.98], [3.06, 3.01, 29.88], [1.47, 9.67, 50.63], [1.48, 6.9, 49.73], [-0.01, 8.28, 48.12], [2.96, 8.28, 48.13], [1.47, 9.66, 46.53], [1.47, 6.89, 45.7], [1.47, 9.66, 43.61], [1.47, 6.9, 42.78], [-0.01, 8.28, 41.2], [2.96, 8.28, 41.2], [1.47, 9.66, 39.62], [1.47, 6.89, 38.8], [1.47, 9.66, 36.7], [1.49, 6.9, 35.85], [-0.01, 8.28, 34.28], [2.98, 8.29, 34.36], [1.46, 9.7, 32.74], [1.64, 7.01, 31.89], [1.47, 4.13, 50.63], [1.48, 1.36, 49.73], [-0.01, 2.74, 48.12], [2.96, 2.74, 48.13], [1.47, 4.12, 46.53], [1.47, 1.36, 45.7], [1.47, 4.13, 43.61], [1.47, 1.36, 42.78], [-0.01, 2.74, 41.2], [2.96, 2.74, 41.2], [1.47, 4.13, 39.62], [1.47, 1.36, 38.8], [1.47, 4.13, 36.7], [1.47, 1.37, 35.86], [5.88, 2.77, 34.27], [2.98, 2.76, 34.31], [1.47, 4.13, 32.72], [1.51, 1.39, 31.91], [4.44, 1.36, 50.63], [4.45, 9.66, 49.73], [2.96, 11.05, 48.12], [-0.01, 11.04, 48.13], [4.44, 1.36, 46.53], [4.45, 9.66, 45.7], [4.44, 1.36, 43.61], [4.44, 9.66, 42.78], [2.96, 11.05, 41.2], [-0.02, 11.05, 41.2], [4.44, 1.36, 39.62], [4.45, 9.66, 38.8], [4.44, 1.36, 36.7], [4.44, 9.65, 35.89], [2.96, 11.04, 34.32], [-0.05, 11.03, 34.28], [4.42, 1.3, 32.72], [4.32, 9.61, 31.82], [4.44, 6.9, 50.63], [4.45, 4.13, 49.73], [2.96, 5.51, 48.12], [-0.01, 5.51, 48.13], [4.44, 6.89, 46.53], [4.45, 4.13, 45.7], [4.44, 6.9, 43.61], [4.44, 4.13, 42.78], [2.96, 5.51, 41.2], [-0.02, 5.51, 41.2], [4.44, 6.89, 39.62], [4.45, 4.13, 38.8], [4.44, 6.9, 36.7], [4.44, 4.12, 35.88], [3.0, 5.49, 34.27], [5.92, 5.49, 34.21], [4.49, 6.91, 32.67], [4.3, 4.02, 31.72]], "largest_force_eV_per_A": 0.011}, "notes_on_the_results": {"known_limit": "Our DFT code often warns that a k-mesh, which is shifted off Γ, lacks the crystal's symmetry. For 107 bulk crystals with that warning, the HSE06 gaps were within 0.1 eV of VASP's. Its effect on the slabs is untested. ", "warnings": ["MgGeAs₂'s bare levels, and so the dipole, are those of its partly filled plane, and may be far from a real surface's. So may the line-up, where the crystals hardly bond.", "In r²SCAN's narrower gaps the two crystals' bands overlap, so charge that passes between them may make the offsets too small.", "Alone, the slab of MgGeAs₂ has rearranged, moving an atom of Ge by 1.5 Å. Its bare levels are that slab's, and the work is measured against it."]}, "run_times": ["structure search with the learned potential PET-MAD and D3 (136 atoms): 302 s on 16 vCPUs (AMD EPYC).", "r²SCAN+rVV10 potentials and edges of a bulk crystal in our DFT code, 2 runs (6 to 8 atoms): 6 to 9 s each on 16 vCPUs (AMD EPYC, Intel Xeon).", "HSE06 band edges of a bulk crystal in our DFT code, 2 runs (6 to 8 atoms): 19 to 21 s each on 16 vCPUs (AMD EPYC, Intel Xeon).", "r²SCAN+rVV10 relaxation of a slab in our DFT code, 5 runs (64 to 136 atoms): 45 to 578 s each on 16 vCPUs (AMD EPYC).", "r²SCAN+rVV10 single point of a slab in our DFT code, 5 runs (64 to 136 atoms): 27 to 263 s each on 16 vCPUs (AMD EPYC, Intel Xeon)."]}